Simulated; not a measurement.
{"material": "Fm-3m Pd(100) on Fm-3m CaF₂(111)", "family": "metals on semiconductors and insulators", "design": {"substrate": "CaF2", "film": "Pd", "fit": 1}, "method": "One abrupt interface between two stoichiometric slabs in vacuum, at 0 K, with the film strained to the substrate. Indices are on the axes of each space group's standard setting. Each crystal was relaxed beforehand in r²SCAN+rVV10 in VASP. The learned potential PET-MAD ranked its faces and endings, and with D3 chose the arrangement, and but for magnetic metals and some other magnets set the film's thinning and inner displacements and each slab's far face, which DFT holds as they are. r²SCAN+rVV10 in our DFT code (PAW, 480 eV, dipole correction) relaxed up to 6 Å on each side of the interface, and the same atoms of each slab alone, for up to three pairs of endings. The values are those of the pair with the highest work of separation less the cost of its two cuts, which is the potential's less what the bare slabs gain in DFT. Band edges are those of the unstrained bulk crystals in HSE06, plus any spin–orbit shift from r²SCAN in VASP, lined up by the atoms' potentials in each slab's middle, and followed to the interface along any field there.", "check_against_measurements": {"summary": "The barriers were compared with published measurements on 249 pairs, whatever face was measured and with a pair's two barriers related by its measured gap, and were 0.45 eV off for electrons and 0.53 for holes (root mean square), with the largest misses on wide gaps. Their differences between two substrates under one metal beat predicting none, though for electrons only narrowly without the gaps of over 5 eV, but those between two metals on one substrate didn't: they were 0.44 eV off against 0.38, though 70% of those measured at 0.2 eV or more had the right sign. The works were compared with those of 62 pairs, mostly from liquid drops on ceramics or glass and then raised by 28% (the median by which the solid metals' calculated surface energies exceed their liquids' measured surface tensions), and were 0.76 J/m² too high on average, most of all on nitrides, SiC and diamond, and their differences were worse than predicting none (1.04 against 0.54 J/m²). The dipole is unchecked. Where two metals' barriers were calculated to differ by 0.65 eV or more, the measured difference was typically a third of that, so a ranking of metals is the calculation's, and may not hold in real contacts. The 25 electron barriers that were calculated at 0.6 eV or less, with 1.5 eV or more for holes, were 0.5 eV too low on average. About a fifth of the library was added after this comparison: most of its magnets, ordered alloys and semimetals, every crystal of over 24 atoms, and those with Pr, Nd or a noble gas. Eleven electron barriers with those metals, seven of them Cr's, were then 0.77 eV off, or 0.43 without Cr on BN, which was 2.2 eV too low. Three more were stopped unfinished.", "properties": {"electron barrier": {"bar": "missed, with an error in a change of substrate of 0.63 eV, against a bar of 0.40 and 1.31 for predicting no change", "least_change_taken_as_resolved": "0.65 eV"}, "hole barrier": {"bar": "missed, with an error in a change of substrate of 0.80 eV, against a bar of 0.40 and 1.71 for predicting no change", "least_change_taken_as_resolved": "0.8 eV"}}, "failed": {"a barrier's change between two metals on one substrate": "an error of 0.44 eV, against a bar of 0.40 and 0.38 for predicting no change", "work of separation": "an error in a change of 1.04 J/m², against a bar of 0.45 and 0.54 for predicting no change"}}, "known_limit": "Against measurements of liquid metals on crystals with a gap, this method's works of separation did worse than predicting no change. They are those of ideal, clean faces, and can be many times the measured ones, above all on diamond, SiC and nitrides. Our DFT code often warns that a k-mesh, which is shifted off Γ, lacks the crystal's symmetry. For 107 bulk crystals with that warning, the HSE06 gaps were within 0.1 eV of VASP's. Its effect on the slabs is untested.", "warnings": ["Nothing tests how far the two crystals would react in time, or whether this interface could be grown. Other faces, endings or oxygen contents can give very different values."], "substrate": {"formula": "CaF2", "space_group": "Fm-3m", "lattice_lengths_A": [5.427, 5.427, 5.427], "face": "(111)", "cells_in_the_ending": 1, "outer_planes_before_relaxing": "F, Ca at 0.8 Å, F at 1.6 Å", "on_the_relaxed_bare_face": "each element's outermost atom lies at a depth of 0.0 Å for F and 0.8 Å for Ca", "hse06_gap_eV": 9.49, "r2scan_rvv10_gap_without_spin_orbit_coupling_eV": 7.94, "spin_orbit_coupling_included": false, "bare_ionisation_energy_eV": 9.65, "bare_electron_affinity_eV": 0.16}, "film": {"formula": "Pd", "space_group": "Fm-3m", "lattice_lengths_A": [3.897, 3.897, 3.897], "face": "(100)", "cells_in_the_ending": 1, "outer_planes_before_relaxing": "Pd, Pd at 1.9 Å", "note": "The lattice lengths are the unstrained crystal's, and the bare levels the strained film's.", "bare_work_function_eV": 5.17}, "fit": "5 cells of Pd(100) on 3 of CaF₂(111), with [001] along [10-1], in 38.3 Å² and 84 atoms; the film is strained by +2.3% and −1.5% in the plane and −0.3% along its normal", "values": {"electron_barrier_eV": 4.19, "hole_barrier_eV": 5.31, "work_of_separation_J_per_m2": 0.58, "shortest_distance_across_A": 2.35, "interface_dipole_eV": 0.83}, "standard_errors": {}, "definitions": {"electron_barrier_eV": "The substrate's conduction edge less the Fermi level.", "hole_barrier_eV": "The Fermi level less the substrate's valence edge.", "work_of_separation_J_per_m2": "The energy to part the interface into two relaxed slabs, with the film still strained.", "shortest_distance_across_A": "The shortest distance between an atom of the substrate and one of the film.", "interface_dipole_eV": "How far joining raises the film's levels against the substrate's, from where a common vacuum level puts them."}, "search": ["the learned potential PET-MAD, with D3's dispersion, relaxed 32 placings, and has a work of separation of 0.71 J/m² for this one", "CaF₂ ends, before relaxing and in one cell of its face, in F, Ca at 0.8 Å, F at 1.6 Å"], "other_endings": [], "bonding": "shortest distance across 2.35 Å (Pd–F, the film's atom first); contacts within 1.17 times their covalent radii and 0.7 Å of both atoms' shortest: Pd–Ca 5.2 per nm² at 3.20–3.37 Å", "structure": {"cell_A": [[3.837, 0.0, 0.0], [-1.919, 9.97, 0.0], [0.0, 0.0, 43.2]], "symbols": "F Ca F F Ca F F Ca F F Ca F F Ca F F Ca F F Ca F F Ca F F Ca F F Ca F F Ca F F Ca F F Ca F F Ca F F Ca F F Ca F F Ca F F Ca F Pd Pd Pd Pd Pd Pd Pd Pd Pd Pd Pd Pd Pd Pd Pd Pd Pd Pd Pd Pd Pd Pd Pd Pd Pd Pd Pd Pd Pd Pd", "substrate_atoms": 54, "positions_from_the_learned_potential_A": [[0.0, 0.0, 7.0], [1.92, 1.11, 7.81], [0.0, 2.22, 8.6], [1.92, 1.11, 10.14], [-0.0, 2.21, 10.93], [1.92, 9.97, 11.72], [0.0, 2.22, 13.29], [0.0, 0.0, 14.07], [1.92, 1.11, 14.85], [0.0, 0.0, 16.42], [1.92, 1.11, 17.2], [0.0, 2.22, 17.99], [1.92, 1.11, 19.58], [-0.0, 2.21, 20.33], [-0.0, 0.01, 21.16], [0.0, 2.24, 22.71], [-0.0, 0.01, 23.47], [1.92, 1.1, 24.28], [1.92, 3.33, 7.0], [0.0, 4.43, 7.81], [1.92, 5.54, 8.6], [0.0, 4.43, 10.14], [1.92, 5.54, 10.93], [1.92, 3.32, 11.72], [1.92, 5.54, 13.29], [1.92, 3.32, 14.07], [0.0, 4.43, 14.85], [1.92, 3.32, 16.42], [-0.0, 4.43, 17.2], [1.92, 5.54, 17.99], [0.0, 4.43, 19.58], [1.92, 5.53, 20.31], [1.92, 3.32, 21.15], [1.92, 5.53, 22.7], [1.92, 3.31, 23.46], [-0.0, 4.46, 24.31], [0.0, 6.65, 7.0], [1.92, 7.75, 7.81], [0.0, 8.86, 8.6], [1.92, 7.75, 10.14], [-0.0, 8.86, 10.93], [0.0, 6.64, 11.72], [0.0, 8.86, 13.29], [-0.0, 6.65, 14.07], [1.92, 7.75, 14.85], [-0.0, 6.65, 16.42], [1.92, 7.75, 17.2], [0.0, 8.86, 17.99], [1.92, 7.76, 19.58], [-0.0, 8.87, 20.33], [0.0, 6.64, 21.14], [0.0, 8.85, 22.71], [-0.0, 6.65, 23.42], [1.92, 7.73, 24.28], [1.83, 1.21, 36.2], [-0.09, 1.21, 34.29], [1.83, 1.21, 32.37], [-0.09, 1.2, 30.45], [1.83, 1.19, 28.55], [-0.09, 1.22, 26.64], [1.83, 5.19, 36.2], [-0.09, 5.2, 34.29], [1.83, 5.2, 32.37], [-0.09, 5.21, 30.44], [1.83, 5.23, 28.5], [-0.09, 5.17, 26.53], [-0.09, 3.2, 36.2], [1.83, 3.2, 34.29], [-0.09, 3.2, 32.37], [1.83, 3.21, 30.45], [-0.09, 3.22, 28.56], [1.83, 3.19, 26.68], [1.83, 9.18, 36.2], [-0.09, 9.18, 34.29], [1.83, 9.18, 32.37], [-0.09, 9.17, 30.44], [1.83, 9.16, 28.52], [-0.09, 9.2, 26.6], [-0.09, 7.19, 36.2], [1.83, 7.19, 34.29], [-0.09, 7.19, 32.37], [1.83, 7.19, 30.44], [-0.09, 7.18, 28.48], [1.82, 7.19, 26.51]], "relaxed_positions_A": [[0.0, 0.0, 7.0], [1.92, 1.11, 7.81], [0.0, 2.22, 8.6], [1.92, 1.11, 10.14], [-0.0, 2.21, 10.93], [1.92, 9.97, 11.72], [0.0, 2.22, 13.29], [0.0, 0.0, 14.07], [1.92, 1.11, 14.85], [0.0, 0.0, 16.42], [1.92, 1.11, 17.2], [0.0, 2.22, 17.99], [1.92, 1.11, 19.55], [0.0, 2.22, 20.34], [0.0, 0.01, 21.13], [0.0, 2.24, 22.67], [0.0, 0.01, 23.47], [1.92, 1.1, 24.16], [1.92, 3.33, 7.0], [0.0, 4.43, 7.81], [1.92, 5.54, 8.6], [0.0, 4.43, 10.14], [1.92, 5.54, 10.93], [1.92, 3.32, 11.72], [1.92, 5.54, 13.29], [1.92, 3.32, 14.07], [0.0, 4.43, 14.85], [1.92, 3.32, 16.42], [0.0, 4.43, 17.2], [1.92, 5.54, 17.99], [0.0, 4.43, 19.55], [1.92, 5.54, 20.33], [1.92, 3.32, 21.12], [1.92, 5.54, 22.67], [1.92, 3.31, 23.47], [-0.0, 4.46, 24.23], [0.0, 6.65, 7.0], [1.92, 7.75, 7.81], [0.0, 8.86, 8.6], [1.92, 7.75, 10.14], [-0.0, 8.86, 10.93], [0.0, 6.64, 11.72], [0.0, 8.86, 13.29], [0.0, 6.65, 14.07], [1.92, 7.75, 14.85], [0.0, 6.65, 16.42], [1.92, 7.75, 17.2], [0.0, 8.86, 17.99], [1.92, 7.76, 19.56], [0.0, 8.87, 20.34], [0.0, 6.64, 21.11], [0.0, 8.84, 22.67], [-0.0, 6.65, 23.44], [1.92, 7.74, 24.22], [1.83, 1.2, 36.19], [-0.09, 1.2, 34.28], [1.83, 1.2, 32.36], [-0.09, 1.19, 30.44], [1.82, 1.19, 28.54], [-0.09, 1.21, 26.61], [1.83, 5.19, 36.19], [-0.09, 5.19, 34.28], [1.83, 5.19, 32.36], [-0.09, 5.21, 30.43], [1.83, 5.22, 28.48], [-0.1, 5.16, 26.51], [-0.09, 3.19, 36.19], [1.83, 3.19, 34.28], [-0.09, 3.19, 32.36], [1.82, 3.21, 30.44], [-0.09, 3.21, 28.55], [1.83, 3.18, 26.66], [1.83, 9.17, 36.19], [-0.09, 9.18, 34.28], [1.83, 9.18, 32.36], [-0.09, 9.16, 30.43], [1.83, 9.15, 28.51], [-0.1, 9.2, 26.6], [-0.09, 7.18, 36.19], [1.83, 7.18, 34.28], [-0.09, 7.18, 32.36], [1.83, 7.18, 30.43], [-0.09, 7.16, 28.47], [1.82, 7.19, 26.5]], "largest_force_eV_per_A": 0.019}, "run_times": ["structure search with the learned potential PET-MAD and D3 (84 atoms): 73 s on 16 vCPUs (Intel Xeon).", "r²SCAN+rVV10 potentials and edges of a bulk crystal in our DFT code (3 atoms): 9 s on 16 vCPUs (Intel Xeon).", "HSE06 band edges of a bulk crystal in our DFT code (3 atoms): 5 s on 16 vCPUs (Intel Xeon).", "r²SCAN+rVV10 relaxation of a slab in our DFT code, 3 runs (30 to 84 atoms): 31 to 297 s each on 16 vCPUs (AMD EPYC, Intel Xeon).", "r²SCAN+rVV10 single point of a slab in our DFT code, 3 runs (30 to 84 atoms): 37 to 336 s each on 16 vCPUs (AMD EPYC)."]}